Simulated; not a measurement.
{"formula": "AcCmV2O8", "space_group": "I-4m2", "property": "magnetic ground state among collinear orders", "method": {"name": "r²SCAN", "program": "dft", "known_error": "On compounds of Ce, Yb and the actinides in our tests, it told rightly whether a magnet has a net moment or is an antiferromagnet in 29 of 41, and gave moments to 30 of 43 that have no magnetic order."}, "notes": ["The moments are spins alone, and a site's is that within a sphere whose radius is about 0.4 of its atom's shortest bond.", "The values with spin–orbit coupling rest on a further run, with no atom moved and the spins started along c. All the others leave it out.", "Nearly all the compounds of Cm from which the hull is built are copies of like elements' compounds, so a missing competing phase is likelier than usual.", "The gap in r²SCAN is typically 20 to 30% too narrow, by our tests.", "With spin–orbit coupling a gap in r²SCAN is usually too narrow, so it needn't be nearer the real one than the gap without."], "caution": "Some of these results are doubtful; see the notes after them.", "structure": {"cell": {"a": 7.476, "c": 6.564}, "sites": [["Ac", "2a", 0, 0, 0], ["Cm", "2c", 0, 0.5, 0.25], ["V", "2b", 0, 0, 0.5], ["V", "2d", 0, 0.5, 0.75], ["O", "8i", 0.1816, 0, 0.6601], ["O", "8i", 0.3272, 0, 0.0794]], "relaxed_in": "r²SCAN", "starting_structure": "a guess, made by putting other elements into another crystal's structure, with its cell estimated from like compounds, by learned potentials and a fit to DFT's volumes"}, "values": {"magnetic_order": "ferromagnetic", "kind_of_order_is_decided_in_this_method": false, "net_moment_μB_per_formula_unit": 7.0, "magnetisation_T": 0.44, "site_moments_μB": {"Cm": 6.52}, "with_spin_orbit": {"sizes_of_spin_moments_μB": {"Cm": 6.34}, "net_spin_moment_μB_per_formula_unit": 6.83}, "without_it_on_the_same_k_points": {"sizes_of_spin_moments_μB": {"Cm": 6.52}, "net_spin_moment_μB_per_formula_unit": 7.0}, "list_of_orders": [{"order": "spins opposed in half of the Cm–Cm pairs at 6.22 Å, all at 6.56 Å and all at 7.48 Å", "energy_meV_per_magnetic_atom": -0.4}, {"order": "spins opposed in half of the Cm–Cm pairs at 6.22 Å, none at 6.56 Å and all at 7.48 Å", "energy_meV_per_magnetic_atom": -0.3}, {"order": "spins opposed in half of the Cm–Cm pairs at 6.22 Å, all at 6.56 Å and half at 7.48 Å", "energy_meV_per_magnetic_atom": -0.2}, {"order": "parallel spins", "energy_meV_per_magnetic_atom": 0}, {"order": "spins opposed in all of the Cm–Cm pairs at 6.22 Å, none at 6.56 Å and none at 7.48 Å", "energy_meV_per_magnetic_atom": 0.1}]}, "ground_state": {"method": "r²SCAN", "program": "dft", "energy_above_hull_meV_per_atom": 19}, "notes_on_the_results": {"notes": ["By their coarse meshes of k-points, the list's energies can be several meV off.", "The lowest orders that were compared lie within 1 meV per magnetic atom of each other, so in this method the crystal would order only below about 10 K, if at all, unless other pairs of spins couple more strongly.", "The magnetic order is undecided, since the lowest states are too close to rank with confidence. One of them has opposed spins and no net moment, and the values are for another.", "No state is clearly lower than this one, of those found from five collinear starts. The list's distances and energies, per Cm, are from rougher runs with fewer k-points, on the structure relaxed from parallel spins. With the full k-points, and relaxed only where that promised a gain, the best other state lies 0.4 meV per Cm lower. That is so slight that parallel spins are shown by convention. The gap depends on the order: in r²SCAN and on the same k-points, another state, with opposed spins and no net moment, has a gap that is 0.17 eV wider."]}}